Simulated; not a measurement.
{"material": "Fd-3m Si(110) on F-43m GaP(110)", "family": "junctions of semiconductors and insulators", "design": {"substrate": "GaP", "film": "Si", "fit": 1}, "method": "One abrupt interface between two stoichiometric slabs in vacuum, at 0 K, with the film strained to the substrate. Indices are on the axes of each space group's standard setting. Each crystal was relaxed beforehand in r²SCAN+rVV10 in VASP. The learned potential PET-MAD ranked its faces and endings, and with D3 chose the arrangement, and but for magnetic metals and some other magnets set the film's thinning and inner displacements and each slab's far face, which DFT holds as they are. r²SCAN+rVV10 in our DFT code (PAW, 480 eV, dipole correction) relaxed up to 6 Å on each side of the interface, and the same atoms of each slab alone, for up to three pairs of endings. The values are those of the pair with the highest work of separation less the cost of its two cuts, which is the potential's less what the bare slabs gain in DFT. Band edges are those of the unstrained bulk crystals in HSE06, plus any spin–orbit shift from r²SCAN in VASP, lined up by the atoms' potentials in each slab's middle, and followed to the interface along any field there.", "check_against_measurements": {"summary": "The valence offsets were compared with published measurements on 103 pairs, whatever face was measured, and the conduction offsets on 40, many of them derived from measured gaps. They were 0.91 and 0.93 eV off (root mean square). Half of the valence offsets were within 0.38 eV, but 19 missed by over 1 eV, and the worst by 3.9 eV. Sorted afterwards, those with a face that is said to be made neutral by a partly filled plane, or with a warning of a field, did no better than predicting no change, and those with a gap of over 6 eV were about 1.2 eV off. The work and the dipole are unchecked. About a fifth of the library was added after this comparison: most of its magnets, ordered alloys and semimetals, every crystal of over 24 atoms, and those with Pr, Nd or a noble gas.", "properties": {"valence offset": {"bar": "missed, with a mean error in a change of 0.92 eV, against a bar of 0.35 and 1.76 for predicting no change", "least_change_taken_as_resolved": "0.95 eV"}, "conduction offset": {"bar": "missed, with a mean error in a change of 0.70 eV, against a bar of 0.35 and 1.42 for predicting no change", "least_change_taken_as_resolved": "0.95 eV"}}}, "known_limit": "Our DFT code often warns that a k-mesh, which is shifted off Γ, lacks the crystal's symmetry. For 107 bulk crystals with that warning, the HSE06 gaps were within 0.1 eV of VASP's. Its effect on the slabs is untested.", "warnings": ["Nothing tests how far the two crystals would react in time, or whether this interface could be grown. Other faces, endings or oxygen contents can give very different values."], "caution": "Some of these results are doubtful; see the notes after them.", "substrate": {"formula": "GaP", "space_group": "F-43m", "lattice_lengths_A": [5.434, 5.434, 5.434], "face": "(110)", "cells_in_the_ending": 1, "outer_planes_before_relaxing": "GaP, GaP at 1.9 Å", "on_the_relaxed_bare_face": "each element's outermost atom lies at a depth of 0.0 Å for P and 0.6 Å for Ga", "hse06_gap_eV": 2.21, "r2scan_rvv10_gap_without_spin_orbit_coupling_eV": 1.79, "spin_orbit_coupling_included": true, "bare_ionisation_energy_eV": 5.75, "bare_electron_affinity_eV": 3.54}, "film": {"formula": "Si", "space_group": "Fd-3m", "lattice_lengths_A": [5.431, 5.431, 5.431], "face": "(110)", "cells_in_the_ending": 1, "outer_planes_before_relaxing": "Si₂, Si₂ at 1.9 Å", "note": "The lattice lengths are the unstrained crystal's, and the bare levels the strained film's.", "hse06_gap_eV": 1.12, "r2scan_rvv10_gap_without_spin_orbit_coupling_eV": 0.72, "spin_orbit_coupling_included": false, "bare_ionisation_energy_eV": 5.51, "bare_electron_affinity_eV": 4.39}, "fit": "1 cell of Si(110) on 1 of GaP(110), with [1-10] along [1-10], in 20.9 Å² and 46 atoms; the film is strained by +0.1% and +0.1% in the plane and +0.1% along its normal", "values": {"valence_offset_eV": 0.35, "conduction_offset_eV": -0.74, "work_of_separation_J_per_m2": 2.81, "shortest_distance_across_A": 2.28, "interface_dipole_eV": 0.11, "alignment": "straddling (type I), with the lower conduction edge in Si and the higher valence edge in Si"}, "standard_errors": {}, "definitions": {"valence_offset_eV": "The film's valence edge less the substrate's.", "conduction_offset_eV": "The film's conduction edge less the substrate's.", "work_of_separation_J_per_m2": "The energy to part the interface into two relaxed slabs, with the film still strained.", "shortest_distance_across_A": "The shortest distance between an atom of the substrate and one of the film.", "interface_dipole_eV": "How far joining raises the film's levels against the substrate's, from where a common vacuum level puts them."}, "search": ["the learned potential PET-MAD, with D3's dispersion, relaxed 32 placings, and has a work of separation of 2.79 J/m² for this one", "GaP ends, before relaxing and in one cell of its face, in GaP, GaP at 1.9 Å", "Si ends, before relaxing and in one cell of its face, in Si₂, Si₂ at 1.9 Å", "the far face of Si, away from the interface, is capped with hydrogen, which the count of atoms includes"], "other_endings": [], "bonding": "shortest distance across 2.28 Å (Si–P, the film's atom first); contacts within 1.17 times their covalent radii and 0.7 Å of both atoms' shortest: Si–P 4.8 per nm² at 2.28 Å, Si–Ga 4.8 per nm² at 2.39 Å", "structure": {"cell_A": [[3.843, 0.0, 0.0], [0.0, 5.434, 0.0], [0.0, 0.0, 56.0]], "symbols": "Ga P Ga P Ga P Ga P Ga P Ga P Ga P Ga P Ga P Ga P Si Si Si Si Si Si Si Si Si Si Si Si Si Si Si Si Si Si Si Si Si Si Si Si H H", "substrate_atoms": 20, "positions_from_the_learned_potential_A": [[1.92, 2.34, 7.76], [3.84, 1.2, 7.16], [3.84, 0.0, 9.21], [1.92, 4.08, 9.3], [1.92, 2.7, 11.22], [3.84, 1.34, 11.19], [0.0, 0.0, 13.12], [1.92, 4.08, 13.12], [1.92, 2.72, 15.04], [0.0, 1.36, 15.04], [0.0, 0.0, 16.97], [1.92, 4.08, 16.97], [1.92, 2.72, 18.89], [0.0, 1.36, 18.89], [0.0, 5.43, 20.79], [1.92, 4.08, 20.81], [1.92, 2.71, 22.72], [3.84, 1.35, 22.7], [0.0, 0.07, 24.67], [1.92, 4.11, 24.63], [1.92, 4.31, 47.62], [3.84, 0.21, 47.62], [3.84, 1.58, 45.72], [1.92, 2.93, 45.72], [1.91, 4.29, 43.81], [3.83, 0.21, 43.81], [3.83, 1.57, 41.9], [1.91, 2.93, 41.9], [1.91, 4.29, 39.98], [3.83, 0.21, 39.98], [3.83, 1.57, 38.06], [1.91, 2.93, 38.06], [1.91, 4.29, 36.13], [3.83, 0.21, 36.13], [3.83, 1.57, 34.21], [1.91, 2.93, 34.21], [1.91, 4.29, 32.29], [3.83, 0.21, 32.29], [3.83, 1.57, 30.39], [1.91, 2.93, 30.37], [1.91, 4.3, 28.45], [3.84, 0.22, 28.48], [3.84, 1.55, 26.55], [1.92, 2.89, 26.55], [1.92, 3.44, 48.84], [3.84, 1.07, 48.84]], "relaxed_positions_A": [[1.92, 2.34, 7.76], [3.84, 1.2, 7.16], [3.84, 0.0, 9.21], [1.92, 4.08, 9.3], [1.92, 2.7, 11.22], [3.84, 1.34, 11.19], [0.0, 0.0, 13.12], [1.92, 4.08, 13.12], [1.92, 2.72, 15.04], [0.0, 1.36, 15.04], [0.0, 0.0, 16.97], [1.92, 4.08, 16.97], [1.92, 2.72, 18.89], [0.0, 1.36, 18.89], [-0.0, 5.43, 20.8], [1.92, 4.08, 20.81], [1.92, 2.71, 22.73], [3.84, 1.35, 22.71], [-0.0, 0.07, 24.68], [1.92, 4.11, 24.64], [1.92, 4.31, 47.66], [3.85, 0.21, 47.66], [3.84, 1.58, 45.76], [1.92, 2.93, 45.76], [1.92, 4.29, 43.85], [3.84, 0.21, 43.85], [3.84, 1.57, 41.93], [1.92, 2.93, 41.94], [1.92, 4.29, 40.01], [3.84, 0.21, 40.01], [3.84, 1.57, 38.09], [1.92, 2.93, 38.09], [1.92, 4.29, 36.17], [3.84, 0.21, 36.17], [3.84, 1.57, 34.25], [1.92, 2.93, 34.25], [1.92, 4.29, 32.33], [3.84, 0.21, 32.33], [3.84, 1.57, 30.41], [1.92, 2.93, 30.4], [1.92, 4.29, 28.47], [3.84, 0.22, 28.5], [3.84, 1.54, 26.57], [1.92, 2.89, 26.57], [1.93, 3.44, 48.88], [3.84, 1.07, 48.88]], "largest_force_eV_per_A": 0.014}, "notes_on_the_results": {"warnings": ["Alone, the slab of Si has states deep in its gap, as a face that isn't fully reconstructed does. Its bare levels, the dipole and the work may therefore be far from a real surface's, and so may the line-up where the crystals hardly bond."]}, "run_times": ["structure search with the learned potential PET-MAD and D3 (46 atoms): 81 s on 16 vCPUs (AMD EPYC).", "r²SCAN+rVV10 potentials and edges of a bulk crystal in our DFT code, 2 runs (2 atoms): 3 to 5 s each on 16 vCPUs (AMD EPYC, Intel Xeon).", "HSE06 band edges of a bulk crystal in our DFT code, 2 runs (2 atoms): 6 to 8 s each on 16 vCPUs (Intel Xeon).", "r²SCAN+rVV10 relaxation of a slab in our DFT code, 3 runs (20 to 46 atoms): 18 to 42 s each on 16 vCPUs (AMD EPYC).", "r²SCAN+rVV10 single point of a slab in our DFT code, 3 runs (20 to 46 atoms): 7 to 45 s each on 16 vCPUs (AMD EPYC, Intel Xeon)."]}